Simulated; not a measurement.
{"formula": "K2BO2(OH)", "space_group": "Pnma", "property": "Bader charges", "method": {"name": "r²SCAN, with Bader's analysis of the density", "program": "our DFT code", "known_error": "In our tests on over 100 crystals, our DFT code's and VASP's mean charges of an element differed by 0.01 e in the median, and by about 0.3 e at most, in perchlorates, where our DFT code's match a calculation with all the electrons."}, "notes": ["Sites are numbered by element in the order of the structure's list, and are given only where an element's atoms differ by 0.05 e or more.", "A Bader charge is not an oxidation state: in a salt it's usually smaller, and in an alloy it also counts how the atoms share the space.", "Our own script averages the atoms' charges, and gives any maximum of the density on a bond between two like atoms of a non-metal or metalloid to those atoms.", "The remaining notes are on the crystal's structure and ground state.", "The gap in r²SCAN is typically 20 to 30% too narrow, by our tests."], "values": {"mean_charges_e": {"K": 0.85, "H": 0.61, "B": 2.38, "O": -1.57}, "charges_of_unlike_sites_e": {"O1": -1.49, "O2": -1.62, "O3": -1.59}, "mean_basin_volumes_Å3": {"K": 19.7, "H": 1.4, "B": 1.9, "O": 18.4}}, "structure": {"cell": {"a": 9.178, "b": 4.097, "c": 10.561}, "sites": [["K", "4c", 0.0643, 0.25, 0.1148], ["K", "4c", 0.1678, 0.25, 0.4428], ["H", "4c", 0.4267, 0.25, 0.7715], ["B", "4c", 0.1505, 0.25, 0.7509], ["O", "4c", 0.0175, 0.25, 0.675], ["O", "4c", 0.1379, 0.25, 0.8784], ["O", "4c", 0.2764, 0.25, 0.6841]], "relaxed_in": "r²SCAN", "starting_structure": "a guess, made by putting other elements into another crystal's structure, and relaxing or resizing it with learned potentials"}, "ground_state": {"method": "r²SCAN", "program": "our DFT code", "energy_above_hull_meV_per_atom": 0, "magnetic_order": "none"}, "run_times": {"this_property": ["Our DFT code, r²SCAN single point with Bader charges (28 atoms, 96 k-points): 24 s on 16 vCPUs (Intel Xeon)."]}}